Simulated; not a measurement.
{"material": "P-3m1 La₂O₃(0001) on P6₃/m Si₃N₄(0001)", "family": "junctions of semiconductors and insulators", "design": {"substrate": "Si3N4", "film": "La2O3", "fit": 1}, "method": "One abrupt interface between two stoichiometric slabs in vacuum, at 0 K, with the film strained to the substrate. Indices are on the axes of each space group's standard setting. Each crystal was relaxed beforehand in r²SCAN+rVV10 in VASP. The learned potential PET-MAD ranked its faces and endings, and with D3 chose the arrangement, and but for magnetic metals and some other magnets set the film's thinning and inner displacements and each slab's far face, which DFT holds as they are. r²SCAN+rVV10 in our DFT code (PAW, 480 eV, dipole correction) relaxed up to 6 Å on each side of the interface, and the same atoms of each slab alone, for up to three pairs of endings. The values are those of the pair with the highest work of separation less the cost of its two cuts, which is the potential's less what the bare slabs gain in DFT. Band edges are those of the unstrained bulk crystals in HSE06, plus any spin–orbit shift from r²SCAN in VASP, lined up by the atoms' potentials in each slab's middle, and followed to the interface along any field there.", "check_against_measurements": {"summary": "The valence offsets were compared with published measurements on 103 pairs, whatever face was measured, and the conduction offsets on 40, many of them derived from measured gaps. They were 0.91 and 0.93 eV off (root mean square). Half of the valence offsets were within 0.38 eV, but 19 missed by over 1 eV, and the worst by 3.9 eV. Sorted afterwards, those with a face that is said to be made neutral by a partly filled plane, or with a warning of a field, did no better than predicting no change, and those with a gap of over 6 eV were about 1.2 eV off. The work and the dipole are unchecked. About a fifth of the library was added after this comparison: most of its magnets, ordered alloys and semimetals, every crystal of over 24 atoms, and those with Pr, Nd or a noble gas.", "properties": {"valence offset": {"bar": "missed, with a mean error in a change of 0.92 eV, against a bar of 0.35 and 1.76 for predicting no change", "least_change_taken_as_resolved": "0.95 eV"}, "conduction offset": {"bar": "missed, with a mean error in a change of 0.70 eV, against a bar of 0.35 and 1.42 for predicting no change", "least_change_taken_as_resolved": "0.95 eV"}}}, "warnings": ["Nothing tests how far the two crystals would react in time, or whether this interface could be grown. Other faces, endings or oxygen contents can give very different values."], "substrate": {"formula": "Si3N4", "space_group": "P6_3/m", "lattice_lengths_A": [7.597, 7.597, 2.903], "face": "(0001)", "cells_in_the_ending": 1, "outer_planes_before_relaxing": "Si₃N₄, Si₃N₄ at 1.5 Å, Si₃N₄ at 2.9 Å", "on_the_relaxed_bare_face": "each element's outermost atom lies at a depth of 0.0 Å for N and 0.5 Å for Si", "hse06_gap_eV": 5.79, "r2scan_rvv10_gap_without_spin_orbit_coupling_eV": 4.97, "spin_orbit_coupling_included": false, "bare_ionisation_energy_eV": 6.82, "bare_electron_affinity_eV": 1.03}, "film": {"formula": "La2O3", "space_group": "P-3m1", "lattice_lengths_A": [3.924, 3.924, 6.077], "face": "(0001)", "cells_in_the_ending": 1, "outer_planes_before_relaxing": "O, La at 0.7 Å, O at 2.1 Å", "on_the_relaxed_bare_face": "each element's outermost atom lies at a depth of 0.0 Å for O and 0.7 Å for La", "note": "The lattice lengths are the unstrained crystal's, and the bare levels the strained film's.", "hse06_gap_eV": 5.27, "r2scan_rvv10_gap_without_spin_orbit_coupling_eV": 4.18, "spin_orbit_coupling_included": true, "bare_ionisation_energy_eV": 6.74, "bare_electron_affinity_eV": 1.47}, "fit": "4 cells of La₂O₃(0001) on 1 of Si₃N₄(0001), with [1-210] along [11-20], in 50.0 Å² and 151 atoms; the film is strained by −3.2% and −3.2% in the plane and +4.1% along its normal", "values": {"valence_offset_eV": -2.13, "conduction_offset_eV": -2.65, "work_of_separation_J_per_m2": 3.2, "shortest_distance_across_A": 1.68, "interface_dipole_eV": -2.21, "alignment": "staggered (type II), with the lower conduction edge in La₂O₃ and the higher valence edge in Si₃N₄"}, "standard_errors": {}, "definitions": {"valence_offset_eV": "The film's valence edge less the substrate's.", "conduction_offset_eV": "The film's conduction edge less the substrate's.", "work_of_separation_J_per_m2": "The energy to part the interface into two relaxed slabs, with the film still strained.", "shortest_distance_across_A": "The shortest distance between an atom of the substrate and one of the film.", "interface_dipole_eV": "How far joining raises the film's levels against the substrate's, from where a common vacuum level puts them."}, "search": ["the learned potential PET-MAD, with D3's dispersion, relaxed 32 placings, and has a work of separation of 3.36 J/m² for this one", "Si₃N₄ ends, before relaxing and in one cell of its face, in Si₃N₄, Si₃N₄ at 1.5 Å, Si₃N₄ at 2.9 Å", "La₂O₃ ends, before relaxing and in one cell of its face, in O, La at 0.7 Å, O at 2.1 Å"], "other_endings": [], "bonding": "shortest distance across 1.68 Å (O–Si, the film's atom first); contacts within 1.17 times their covalent radii and 0.7 Å of both atoms' shortest: O–Si 6.0 per nm² at 1.68 Å, La–N 8.0 per nm² at 2.37–2.69 Å", "structure": {"cell_A": [[7.597, 0.0, 0.0], [-3.799, 6.579, 0.0], [0.0, 0.0, 50.4]], "symbols": "Si Si Si N N N N Si Si Si N N N N Si Si Si N N N N Si Si Si N N N N Si Si Si N N N N Si Si Si N N N N Si Si Si N N N N Si Si Si N N N N Si Si Si N N N N Si Si Si N N N N Si Si Si N N N N Si Si Si N N N N Si Si Si N N N N O La O La O O La O La O O La O La O O La O La O O La O La O O La O La O O La O La O O La O La O O La O La O O La O La O O La O La O O La O La O", "substrate_atoms": 91, "positions_from_the_learned_potential_A": [[0.04, 2.71, 7.36], [-1.48, 5.19, 7.36], [1.43, 5.27, 7.36], [-0.0, 4.39, 6.89], [1.41, 1.93, 7.09], [4.76, 4.4, 7.09], [5.22, 0.26, 7.08], [3.98, 3.91, 8.49], [5.19, 1.18, 8.49], [2.23, 1.5, 8.49], [3.8, 2.19, 8.55], [2.34, 4.55, 8.59], [-1.04, 2.27, 8.59], [-1.32, 6.34, 8.59], [-0.19, 2.65, 10.06], [-1.41, 5.41, 10.06], [1.59, 5.1, 10.06], [-0.0, 4.39, 10.01], [1.38, 1.91, 10.01], [4.76, 4.43, 10.01], [5.25, 0.24, 10.01], [4.01, 3.91, 11.47], [5.18, 1.16, 11.47], [2.21, 1.52, 11.47], [3.8, 2.19, 11.48], [2.42, 4.6, 11.49], [-1.02, 2.19, 11.49], [-1.39, 6.37, 11.49], [-0.22, 2.67, 12.93], [-1.38, 5.43, 12.93], [1.59, 5.06, 12.93], [-0.0, 4.39, 12.93], [1.37, 1.97, 12.93], [4.82, 4.41, 12.93], [5.2, 0.2, 12.93], [4.01, 3.91, 14.38], [5.18, 1.15, 14.38], [2.21, 1.52, 14.38], [3.8, 2.19, 14.38], [2.43, 4.61, 14.38], [-1.02, 2.17, 14.38], [-1.41, 6.38, 14.38], [-0.22, 2.67, 15.83], [-1.38, 5.43, 15.83], [1.59, 5.06, 15.83], [-0.0, 4.39, 15.83], [1.37, 1.97, 15.83], [4.82, 4.41, 15.83], [5.2, 0.2, 15.83], [4.01, 3.91, 17.28], [5.18, 1.15, 17.28], [2.21, 1.52, 17.28], [3.8, 2.19, 17.28], [2.43, 4.61, 17.28], [-1.02, 2.17, 17.28], [-1.41, 6.38, 17.28], [-0.22, 2.67, 18.73], [-1.38, 5.43, 18.73], [1.59, 5.06, 18.73], [-0.0, 4.39, 18.73], [1.37, 1.97, 18.73], [4.82, 4.41, 18.73], [5.2, 0.2, 18.73], [4.01, 3.91, 20.19], [5.18, 1.15, 20.19], [2.21, 1.52, 20.19], [3.8, 2.19, 20.19], [2.42, 4.61, 20.18], [-1.02, 2.17, 20.18], [-1.41, 6.37, 20.18], [-0.19, 2.66, 21.62], [-1.39, 5.41, 21.62], [1.59, 5.08, 21.62], [0.0, 4.38, 21.63], [1.39, 1.96, 21.63], [4.8, 4.4, 21.63], [5.21, 0.22, 21.63], [4.0, 3.9, 23.11], [5.18, 1.17, 23.11], [2.22, 1.51, 23.11], [3.8, 2.19, 23.14], [2.41, 4.59, 23.07], [-1.02, 2.19, 23.07], [-1.38, 6.37, 23.07], [-0.12, 2.66, 24.45], [-1.43, 5.35, 24.45], [1.56, 5.15, 24.45], [0.0, 4.39, 24.53], [1.39, 1.94, 24.51], [4.79, 4.4, 24.51], [5.23, 0.23, 24.52], [1.9, 1.1, 43.51], [-1.9, 5.48, 42.8], [-0.0, 0.01, 41.22], [1.9, 1.09, 39.66], [-1.9, 5.48, 38.94], [1.9, 1.1, 37.17], [-1.9, 5.48, 36.46], [0.0, 0.0, 34.9], [1.9, 1.1, 33.34], [-1.9, 5.48, 32.63], [1.93, 1.13, 30.78], [-1.87, 5.49, 30.18], [0.01, 0.0, 28.16], [1.7, 1.42, 26.81], [-1.42, 5.97, 26.0], [3.8, 4.39, 43.51], [3.8, 2.19, 42.8], [1.9, 3.3, 41.22], [3.8, 4.38, 39.66], [3.8, 2.19, 38.94], [3.8, 4.39, 37.17], [3.8, 2.19, 36.46], [1.9, 3.29, 34.9], [3.8, 4.39, 33.34], [3.8, 2.19, 32.63], [3.82, 4.34, 30.78], [3.8, 2.19, 29.95], [1.59, 3.31, 28.63], [4.18, 4.4, 26.81], [3.8, 2.19, 27.23], [5.7, 1.1, 43.51], [1.9, 5.48, 42.8], [3.8, 0.01, 41.22], [5.7, 1.09, 39.66], [1.9, 5.48, 38.94], [5.7, 1.1, 37.17], [1.9, 5.48, 36.46], [3.8, 0.0, 34.9], [5.7, 1.1, 33.34], [1.9, 5.48, 32.63], [5.66, 1.1, 30.78], [1.89, 5.45, 30.18], [0.14, 6.3, 28.63], [5.52, 0.77, 26.81], [2.09, 4.82, 26.0], [0.0, 4.39, 43.51], [0.0, 2.19, 42.8], [-1.9, 3.3, 41.22], [0.0, 4.38, 39.66], [0.0, 2.19, 38.94], [0.0, 4.39, 37.17], [0.0, 2.19, 36.46], [-1.9, 3.29, 34.9], [0.0, 4.39, 33.34], [0.0, 2.19, 32.63], [0.0, 4.39, 30.93], [-0.02, 2.21, 30.18], [-1.72, 3.55, 28.63], [0.0, 4.39, 27.27], [-0.66, 2.36, 26.0]], "relaxed_positions_A": [[0.04, 2.71, 7.36], [-1.48, 5.19, 7.36], [1.43, 5.27, 7.36], [-0.0, 4.39, 6.89], [1.41, 1.93, 7.09], [4.76, 4.4, 7.09], [5.22, 0.26, 7.08], [3.98, 3.91, 8.49], [5.19, 1.18, 8.49], [2.23, 1.5, 8.49], [3.8, 2.19, 8.55], [2.34, 4.55, 8.59], [-1.04, 2.27, 8.59], [-1.32, 6.34, 8.59], [-0.19, 2.65, 10.06], [-1.41, 5.41, 10.06], [1.59, 5.1, 10.06], [-0.0, 4.39, 10.01], [1.38, 1.91, 10.01], [4.76, 4.43, 10.01], [5.25, 0.24, 10.01], [4.01, 3.91, 11.47], [5.18, 1.16, 11.47], [2.21, 1.52, 11.47], [3.8, 2.19, 11.48], [2.42, 4.6, 11.49], [-1.02, 2.19, 11.49], [-1.39, 6.37, 11.49], [-0.22, 2.67, 12.93], [-1.38, 5.43, 12.93], [1.59, 5.06, 12.93], [0.0, 4.39, 12.93], [1.37, 1.97, 12.93], [4.82, 4.41, 12.93], [5.2, 0.2, 12.93], [4.01, 3.91, 14.38], [5.18, 1.15, 14.38], [2.21, 1.52, 14.38], [3.8, 2.19, 14.38], [2.43, 4.61, 14.38], [-1.02, 2.17, 14.38], [-1.41, 6.38, 14.38], [-0.22, 2.67, 15.83], [-1.38, 5.43, 15.83], [1.59, 5.06, 15.83], [0.0, 4.39, 15.83], [1.37, 1.97, 15.83], [4.82, 4.41, 15.83], [5.2, 0.2, 15.83], [4.01, 3.91, 17.28], [5.18, 1.15, 17.28], [2.21, 1.52, 17.28], [3.8, 2.19, 17.28], [2.43, 4.61, 17.28], [-1.02, 2.17, 17.28], [-1.41, 6.38, 17.28], [-0.22, 2.67, 18.73], [-1.38, 5.43, 18.73], [1.59, 5.06, 18.73], [0.0, 4.39, 18.73], [1.37, 1.97, 18.73], [4.82, 4.41, 18.73], [5.2, 0.2, 18.73], [4.01, 3.91, 20.19], [5.18, 1.15, 20.19], [2.21, 1.52, 20.19], [3.8, 2.19, 20.19], [2.42, 4.61, 20.19], [-1.02, 2.18, 20.19], [-1.4, 6.37, 20.19], [-0.2, 2.67, 21.63], [-1.39, 5.42, 21.63], [1.59, 5.08, 21.63], [0.0, 4.39, 21.65], [1.38, 1.96, 21.64], [4.8, 4.4, 21.64], [5.21, 0.22, 21.64], [4.0, 3.9, 23.12], [5.18, 1.17, 23.12], [2.22, 1.51, 23.12], [3.8, 2.19, 23.13], [2.41, 4.59, 23.08], [-1.02, 2.2, 23.08], [-1.38, 6.37, 23.08], [-0.12, 2.66, 24.46], [-1.44, 5.35, 24.46], [1.56, 5.15, 24.46], [0.0, 4.39, 24.57], [1.39, 1.94, 24.53], [4.78, 4.4, 24.53], [5.22, 0.24, 24.53], [1.9, 1.1, 43.56], [-1.9, 5.48, 42.85], [-0.0, 0.01, 41.27], [1.9, 1.09, 39.71], [-1.9, 5.48, 38.99], [1.9, 1.1, 37.22], [-1.9, 5.48, 36.51], [0.0, 0.0, 34.95], [1.9, 1.1, 33.39], [-1.9, 5.48, 32.68], [1.93, 1.14, 30.81], [-1.86, 5.49, 30.21], [0.0, 0.0, 28.19], [1.7, 1.42, 26.83], [-1.43, 5.98, 26.02], [3.8, 4.39, 43.56], [3.8, 2.19, 42.85], [1.9, 3.3, 41.27], [3.8, 4.38, 39.71], [3.8, 2.19, 38.99], [3.8, 4.39, 37.22], [3.8, 2.19, 36.51], [1.9, 3.29, 34.95], [3.8, 4.39, 33.39], [3.8, 2.19, 32.68], [3.82, 4.34, 30.81], [3.8, 2.19, 29.94], [1.59, 3.33, 28.67], [4.18, 4.4, 26.83], [3.8, 2.19, 27.27], [5.7, 1.1, 43.56], [1.9, 5.48, 42.85], [3.8, 0.01, 41.27], [5.7, 1.09, 39.71], [1.9, 5.48, 38.99], [5.7, 1.1, 37.22], [1.9, 5.48, 36.51], [3.8, 0.0, 34.95], [5.7, 1.1, 33.39], [1.9, 5.48, 32.68], [5.65, 1.1, 30.81], [1.89, 5.45, 30.21], [0.12, 6.29, 28.67], [5.52, 0.76, 26.83], [2.1, 4.82, 26.02], [0.0, 4.39, 43.56], [0.0, 2.19, 42.85], [-1.9, 3.3, 41.27], [0.0, 4.38, 39.71], [0.0, 2.19, 38.99], [0.0, 4.39, 37.22], [0.0, 2.19, 36.51], [-1.9, 3.29, 34.95], [0.0, 4.39, 33.39], [0.0, 2.19, 32.68], [0.0, 4.39, 30.99], [-0.02, 2.22, 30.21], [-1.71, 3.54, 28.67], [0.0, 4.39, 27.26], [-0.67, 2.35, 26.02]], "largest_force_eV_per_A": 0.057}, "notes_on_the_results": {"warnings": ["In the slab of La₂O₃, the elements' potentials have shifted from the bulk's by amounts that differ by 0.32 eV, and their mean places its edges."]}, "run_times": ["structure search with the learned potential PET-MAD and D3 (151 atoms): 323 s on 16 vCPUs (Intel Xeon).", "r²SCAN+rVV10 potentials and edges of a bulk crystal in our DFT code, 2 runs (5 to 14 atoms): 6 to 7 s each on 16 vCPUs (AMD EPYC).", "HSE06 band edges of a bulk crystal in our DFT code, 2 runs (5 to 14 atoms): 7 to 12 s each on 16 vCPUs (AMD EPYC).", "r²SCAN+rVV10 relaxation of a slab in our DFT code, 3 runs (60 to 151 atoms): 54 to 813 s each on 16 vCPUs (AMD EPYC).", "r²SCAN+rVV10 single point of a slab in our DFT code, 3 runs (60 to 151 atoms): 28 to 149 s each on 16 vCPUs (AMD EPYC, Intel Xeon)."]}